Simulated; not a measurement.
{"series": "The wires of Al3Ir (space group P6_3/mmc) along [0001]", "what_changes": "the diameter, and with it the cross-section's shape and any surplus element", "about": "These values are gathered from the members' own records, and the series may have further members that aren't given here. A pair of members is compared in the methods that have both. The methods disagree on it if two put it in opposite orders, each by more than any stated margin, and it's otherwise too close to tell if one is within that margin. Signs are counted likewise. A percentage is null where the mean size is within the margin. Agreement between methods doesn't show that they're right.", "quantities": [{"quantity": "the ballistic conductance per area along [0001], in 1/(fΩ m²)", "methods_and_checks": ["Plane-wave DFT in VASP, for perfect, free-standing cuts through the crystal, relaxed in r²SCAN in their shortest repeat, and scaled to each other method's lattice. PBEsol+SOC has spin–orbit coupling. Sizes are nominal. The ballistic conductance counts the open channels at 300 K, and isn't a resistivity. It hasn't been checked against measurements."], "members": [{"member": "0.45 nm, of Al6Ir2", "note": "An atom moved by 0.7 Å from the ideal cut, so this has partly rebuilt itself, and may no longer have the named faces or the crystal's packing. It has moments in r²SCAN, unlike the bulk in these runs. r²SCAN tends to overestimate a metal's moments, so they may be too large or spurious. Only r²SCAN's values are of a state with spin, as the other methods' final runs have none, which is part of their spread. In r²SCAN two starts ended in different states of the spins, and this is the lowest that we found.", "r²SCAN": 1.07, "PBEsol": 1.26, "RPBE": 1.11, "PBEsol+SOC": 1.16}, {"member": "0.63 nm, of Al12Ir4", "note": "An atom moved by 2.2 Å from the ideal cut, so this has partly rebuilt itself, and may no longer have the named faces or the crystal's packing. In r²SCAN, PBEsol and RPBE it has a gap, so only thermal carriers conduct, and their number is very unsure, as these functionals usually underestimate gaps. The work function is then counted from within that gap. In r²SCAN two starts ended in different states of the spins. In PBEsol+SOC the conductance changes by over half within 0.1 eV of the chemical potential, so a small error in the levels would move it much.", "r²SCAN": 0.232, "PBEsol": 0.251, "RPBE": 0.249, "PBEsol+SOC": 0.378}, {"member": "0.82 nm, of Al20Ir7", "note": "An atom moved by 1.5 Å from the ideal cut, so this has partly rebuilt itself, and may no longer have the named faces or the crystal's packing.", "r²SCAN": 0.311, "PBEsol": 0.353, "RPBE": 0.321, "PBEsol+SOC": 0.286}, {"member": "0.98 nm, of Al28Ir10", "note": "An atom moved by 0.9 Å from the ideal cut, so this has partly rebuilt itself, and may no longer have the named faces or the crystal's packing. It has moments in r²SCAN, unlike the bulk in these runs. r²SCAN tends to overestimate a metal's moments, so they may be too large or spurious. Only r²SCAN's and RPBE's values are of a state with spin, as the other methods' final runs have none, which is part of their spread. In r²SCAN two starts ended in different states of the spins, and this is the lowest that we found. In RPBE two starts ended in different states of the spins. ", "r²SCAN": 0.517, "PBEsol": 0.501, "RPBE": 0.465, "PBEsol+SOC": 0.43}], "agreement": {"margin": 0.01, "all methods": {"on_each_member's_sign": {"agree": 4, "disagree": 0}, "on_each_pair's_order": {"agree": 5, "disagree": 1}}, "PBEsol against r²SCAN": {"on_each_member's_sign": {"agree": 4, "disagree": 0}, "on_each_pair's_order": {"agree": 6, "disagree": 0}, "mean_difference": 0.0587, "mean_absolute_difference_as_percent_of_the_mean_size": 12.5, "mean_absolute_difference_in_changes_between_members_as_percent_of_their_mean_size": 23.6}, "RPBE against r²SCAN": {"on_each_member's_sign": {"agree": 4, "disagree": 0}, "on_each_pair's_order": {"agree": 6, "disagree": 0}, "mean_difference": 0.00375, "mean_absolute_difference_as_percent_of_the_mean_size": 5.6, "mean_absolute_difference_in_changes_between_members_as_percent_of_their_mean_size": 10.4}, "PBEsol+SOC against r²SCAN": {"on_each_member's_sign": {"agree": 4, "disagree": 0}, "on_each_pair's_order": {"agree": 5, "disagree": 1}, "mean_difference": 0.031, "mean_absolute_difference_as_percent_of_the_mean_size": 16.3, "mean_absolute_difference_in_changes_between_members_as_percent_of_their_mean_size": 29.9}}}, {"quantity": "the excess energy over the bulk and any surplus element, for the nominal surface, in J/m²", "methods_and_checks": ["Plane-wave DFT in VASP, for perfect, free-standing cuts through the crystal, relaxed in r²SCAN in their shortest repeat, and scaled to each other method's lattice. PBEsol+SOC has spin–orbit coupling. Sizes are nominal. The ballistic conductance counts the open channels at 300 K, and isn't a resistivity. It hasn't been checked against measurements."], "members": [{"member": "0.45 nm, of Al6Ir2", "note": "An atom moved by 0.7 Å from the ideal cut, so this has partly rebuilt itself, and may no longer have the named faces or the crystal's packing. It has moments in r²SCAN, unlike the bulk in these runs. r²SCAN tends to overestimate a metal's moments, so they may be too large or spurious. Only r²SCAN's values are of a state with spin, as the other methods' final runs have none, which is part of their spread. In r²SCAN two starts ended in different states of the spins, and this is the lowest that we found.", "r²SCAN": 1.89, "PBEsol": 1.92, "RPBE": 1.52}, {"member": "0.63 nm, of Al12Ir4", "note": "An atom moved by 2.2 Å from the ideal cut, so this has partly rebuilt itself, and may no longer have the named faces or the crystal's packing. In r²SCAN, PBEsol and RPBE it has a gap, so only thermal carriers conduct, and their number is very unsure, as these functionals usually underestimate gaps. The work function is then counted from within that gap. In r²SCAN two starts ended in different states of the spins. In PBEsol+SOC the conductance changes by over half within 0.1 eV of the chemical potential, so a small error in the levels would move it much.", "r²SCAN": 1.78, "PBEsol": 1.81, "RPBE": 1.44}, {"member": "0.82 nm, of Al20Ir7", "note": "An atom moved by 1.5 Å from the ideal cut, so this has partly rebuilt itself, and may no longer have the named faces or the crystal's packing.", "r²SCAN": 1.64, "PBEsol": 1.68, "RPBE": 1.32}, {"member": "0.98 nm, of Al28Ir10", "note": "An atom moved by 0.9 Å from the ideal cut, so this has partly rebuilt itself, and may no longer have the named faces or the crystal's packing. It has moments in r²SCAN, unlike the bulk in these runs. r²SCAN tends to overestimate a metal's moments, so they may be too large or spurious. Only r²SCAN's and RPBE's values are of a state with spin, as the other methods' final runs have none, which is part of their spread. In r²SCAN two starts ended in different states of the spins, and this is the lowest that we found. In RPBE two starts ended in different states of the spins. ", "r²SCAN": 1.6, "PBEsol": 1.63, "RPBE": 1.28}], "agreement": {"margin": 0.03, "all methods": {"on_each_member's_sign": {"agree": 4, "disagree": 0}, "on_each_pair's_order": {"agree": 6, "disagree": 0}}, "PBEsol against r²SCAN": {"on_each_member's_sign": {"agree": 4, "disagree": 0}, "on_each_pair's_order": {"agree": 6, "disagree": 0}, "mean_difference": 0.0325, "mean_absolute_difference_as_percent_of_the_mean_size": 1.9, "mean_absolute_difference_in_changes_between_members_as_percent_of_their_mean_size": 3.0}, "RPBE against r²SCAN": {"on_each_member's_sign": {"agree": 4, "disagree": 0}, "on_each_pair's_order": {"agree": 6, "disagree": 0}, "mean_difference": -0.337, "mean_absolute_difference_as_percent_of_the_mean_size": 19.5, "mean_absolute_difference_in_changes_between_members_as_percent_of_their_mean_size": 16.8}}}]}